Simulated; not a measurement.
{"material": "amorphous Si₇₈Mg₁₄Y₈ oxynitride with 37% N", "family": "silicate, aluminate and oxynitride glasses", "design": {"Al": 0, "Mg": 14, "Sr": 0, "La": 0, "Y": 8, "Sc": 0, "Ta": 0, "Ti": 0, "nitrogen": 37}, "nominal_atomic_percent": {"Si": 30.76, "Mg": 5.52, "Y": 3.15, "O": 38.16, "N": 22.41}, "method": "One small cell of this glass, which a learned potential quenched from the melt. r²SCAN in the DFT code relaxed the atoms without spin, in a cell whose volume the potential had set, and HSE06 was run on the result. A gap lies between a cell's highest filled and lowest empty levels at Γ, so tail and defect states count. The formation energy is from the elements' crystals and O₂ and N₂ molecules, with no correction. The quench is many orders of magnitude faster than any real melt's, and the glass has no hydrogen or pores, so a deposited film may be denser or lighter. This composition may crystallise, unmix or lose nitrogen when it is really melted.", "check_against_measurements": "None of these values has been checked against measurements.", "atoms_in_the_cell": {"Mg": 5, "N": 18, "O": 31, "Si": 25, "Y": 2}, "shows_crystalline_order": false, "formation_energy_ev_per_atom": -2.195, "r2scan_gap_ev": 3.224, "hse06_gap_ev": 4.145, "relaxation": {"converged": true, "steps": 6, "energy_change_ev": -0.114, "largest_force_left_ev_per_angstrom": 0.03}, "structure_from_the_learned_potential": {"cubic_cell_side_angstrom": 10.029, "positions_angstrom": {"Mg": [[4.923, 7.819, 9.517], [4.98, 1.708, 3.81], [8.479, 5.108, 6.265], [7.555, 9.929, 5.851], [6.38, 2.872, 6.713]], "N": [[2.477, 3.93, 3.897], [5.514, 7.355, 1.596], [5.497, 9.737, 0.094], [0.155, 3.794, 5.814], [4.697, 6.954, 7.755], [0.425, 4.54, 8.743], [4.96, 5.604, 3.971], [3.377, 5.563, 1.821], [1.628, 3.426, 1.214], [7.482, 6.715, 3.273], [9.629, 8.437, 2.067], [8.138, 1.895, 5.332], [9.842, 7.426, 9.195], [9.594, 3.481, 3.174], [5.729, 8.958, 6.024], [9.568, 1.983, 7.887], [6.868, 6.341, 6.027], [6.785, 2.395, 2.935]], "O": [[3.644, 0.198, 4.705], [8.754, 8.742, 4.663], [7.134, 9.314, 2.514], [3.301, 5.217, 6.135], [0.978, 6.332, 1.127], [8.2, 6.504, 0.816], [9.056, 9.38, 7.426], [9.118, 3.029, 0.37], [6.262, 1.346, 7.869], [4.85, 3.155, 5.298], [0.707, 0.092, 9.444], [3.375, 7.847, 3.227], [3.042, 7.761, 0.088], [1.791, 6.745, 7.454], [4.351, 3.036, 2.134], [7.457, 4.374, 4.637], [7.135, 7.768, 8.21], [6.168, 2.362, 0.244], [9.412, 6.688, 6.999], [7.908, 3.956, 7.843], [3.106, 7.944, 5.82], [2.561, 2.495, 8.93], [1.413, 9.459, 3.82], [3.429, 9.948, 7.423], [0.602, 5.928, 4.339], [2.723, 5.209, 9.418], [8.052, 0.478, 9.593], [2.294, 9.883, 1.762], [4.65, 9.993, 2.612], [6.384, 4.742, 1.454], [0.044, 1.173, 2.041]], "Si": [[0.711, 9.763, 2.303], [3.132, 9.469, 3.238], [9.681, 7.211, 0.846], [3.336, 6.654, 6.888], [9.429, 2.432, 6.271], [2.934, 3.958, 2.231], [0.73, 4.301, 4.295], [0.519, 6.164, 8.243], [6.614, 5.842, 4.493], [0.074, 2.787, 1.688], [4.073, 9.342, 6.09], [6.049, 7.498, 6.883], [8.026, 2.963, 3.896], [6.46, 0.961, 9.422], [8.716, 7.868, 8.018], [9.139, 3.43, 8.796], [6.902, 6.255, 1.723], [4.311, 6.621, 2.717], [3.903, 4.424, 4.858], [2.527, 6.339, 0.579], [8.233, 8.296, 3.192], [6.012, 3.144, 1.656], [5.74, 9.172, 1.677], [9.401, 0.492, 8.688], [1.873, 3.8, 9.517]], "Y": [[0.786, 7.787, 5.214], [2.834, 0.384, 9.403]]}}, "structure_relaxed_by_dft": {"cubic_cell_side_angstrom": 10.029, "positions_angstrom": {"Mg": [[4.894, 7.787, 9.536], [4.976, 1.706, 3.818], [8.441, 5.12, 6.307], [7.537, 9.95, 5.848], [6.344, 2.877, 6.785]], "N": [[2.486, 3.91, 3.908], [5.511, 7.338, 1.601], [5.53, 9.697, 0.077], [0.172, 3.824, 5.829], [4.691, 6.977, 7.758], [0.411, 4.547, 8.751], [4.976, 5.588, 3.967], [3.355, 5.557, 1.827], [1.621, 3.434, 1.213], [7.504, 6.697, 3.269], [9.628, 8.445, 2.067], [8.133, 1.914, 5.352], [9.834, 7.441, 9.191], [9.592, 3.479, 3.19], [5.717, 8.968, 6.018], [9.547, 1.993, 7.89], [6.859, 6.349, 6.028], [6.775, 2.404, 2.939]], "O": [[3.637, 0.206, 4.684], [8.757, 8.75, 4.653], [7.142, 9.298, 2.518], [3.333, 5.222, 6.126], [0.951, 6.328, 1.111], [8.19, 6.524, 0.794], [9.072, 9.393, 7.409], [9.116, 3.008, 0.373], [6.312, 1.305, 7.873], [4.856, 3.147, 5.307], [0.713, 0.093, 9.439], [3.375, 7.835, 3.226], [3.021, 7.769, 0.102], [1.792, 6.735, 7.435], [4.351, 3.031, 2.119], [7.471, 4.373, 4.657], [7.142, 7.805, 8.18], [6.173, 2.333, 0.247], [9.424, 6.696, 6.991], [7.882, 3.983, 7.886], [3.104, 7.936, 5.807], [2.53, 2.522, 8.9], [1.413, 9.438, 3.821], [3.417, 9.972, 7.394], [0.624, 5.927, 4.301], [2.71, 5.222, 9.425], [8.08, 0.451, 9.613], [2.303, 9.906, 1.763], [4.658, 9.96, 2.594], [6.395, 4.731, 1.441], [0.05, 1.169, 2.056]], "Si": [[0.725, 9.764, 2.314], [3.143, 9.454, 3.223], [9.672, 7.236, 0.843], [3.347, 6.656, 6.881], [9.409, 2.476, 6.286], [2.929, 3.945, 2.237], [0.741, 4.296, 4.3], [0.512, 6.169, 8.238], [6.629, 5.832, 4.494], [0.077, 2.786, 1.701], [4.064, 9.348, 6.07], [6.038, 7.512, 6.884], [8.016, 2.964, 3.906], [6.488, 0.926, 9.425], [8.72, 7.885, 8.006], [9.12, 3.439, 8.807], [6.906, 6.243, 1.726], [4.314, 6.602, 2.722], [3.922, 4.413, 4.858], [2.509, 6.348, 0.589], [8.239, 8.286, 3.191], [6.011, 3.134, 1.648], [5.755, 9.15, 1.669], [9.412, 0.497, 8.689], [1.864, 3.819, 9.507]], "Y": [[0.795, 7.758, 5.212], [2.846, 0.412, 9.375]]}}, "run_times": ["a learned potential's quench at 7 K/ps in LAMMPS, 4 melts to a run, 4 runs (398 to 401 atoms): 3,577 to 3,680 s each on 4 vCPUs (AMD EPYC, Intel Xeon).", "a learned potential's quench of 6 small cells in LAMMPS (81 atoms): 284 s on 4 vCPUs (AMD EPYC).", "r²SCAN relaxation, 6 runs (76 to 84 atoms): 20 to 64 s each on 16 vCPUs (AMD EPYC, Intel Xeon).", "r²SCAN single point, 6 runs (76 to 84 atoms): 5 to 21 s each on 16 vCPUs (AMD EPYC, Intel Xeon).", "HSE06 single point, 6 runs (76 to 84 atoms): 13 to 29 s each on 16 vCPUs (AMD EPYC, Intel Xeon)."]}